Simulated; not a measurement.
{"step": "CH3CHNCH3* → CH3CNCH3* + H*", "face": "η₂-CuAl(001)", "method": "r²SCAN+rVV10 single points in two plane-wave PAW programs, our DFT code and VASP 6.6.1 (at 600 eV, mostly on its GW or hard potentials, with real-space projectors and from a rough start in RPBE), on a saddle and the minima on its two sides, as rev-vdW-DF2 made them from a learned potential's path. They share the slab of 115 atoms, the k-mesh and the smearing. Both values are without spin, so that they can be compared. rev-vdW-DF2 found no moment at the saddle, though r²SCAN may have a lower, magnetic state. The minima needn't be the lowest states of the reactants and products, and a star marks what is adsorbed. This tests the programs, and says nothing of the functional's own error.", "bonded": {"before": "C to 1 Al; N to 1 Al", "top": "C to 1 Al; H to 1 Al; N to 1 Al", "after": "C to 1 Al; H to 1 Al; N to 1 Al"}, "top_above_the_minimum_before_it_eV": {"our DFT code": 0.249, "VASP": 0.242, "difference": "0.007 eV, 2.9% of their mean size"}, "top_above_the_minimum_after_it_eV": {"our DFT code": 0.388, "VASP": 0.383, "difference": "0.005 eV, 1.3% of their mean size"}, "run_times": ["r²SCAN+rVV10 single point on a slab in our DFT code, with a search for lower electronic states, 3 runs (126 atoms): 462 to 626 s each on 16 vCPUs (Intel Xeon)."]}